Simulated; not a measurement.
{"formula": "CsAtF2", "space_group": "R-3m", "property": "orbital make-up of the electronic states", "method": {"name": "r²SCAN, with Löwdin's projections of the states", "program": "our DFT code", "known_error": "In our tests on 61 crystals, our DFT code and VASP agreed within 0.05 eV on a centre and 1 point on a share nine times in ten, but another choice of orbitals often changes a share by 10 to 60% of itself, and typically moves a centre by 0.1 eV, or by 0.3 for an early metal's d and 0.7 for a metal's p."}, "notes": ["Our DFT code projects the states on free atoms' orbitals, made orthogonal by Löwdin's method, and our own script averages over energy, so counts and shares are approximate.", "A shell's centre is the mean energy of the middle 80% of its filled states, over all its element's atoms, and its marks are the means around their 10% and 90% points. Its count includes its share of the bonds, so a formally empty shell has one too.", "What a shell has below the lowest energy that is counted, as in the 2s bands of N, O and F, is left out, so its count can be short.", "Energies are from the valence-band top, and states are counted down to −12 eV, or −17 for Cs 5p. A shell may have gaps between its marks, so its centre is a mean and needn't be a level. Weight in a distant band can pull a mark far out, and the centre too.", "The shares of the highest filled and the lowest empty state are means over any states that are degenerate with them. Those within 0.3 eV can differ, since a flatter band nearby can outweigh that state.", "The rest of the states lies in shells that aren't named, such as most elements' outer s, or in no orbital, as between the atoms. Most metals' empty p shells aren't projected on, so their neighbours' counts and shares take in part of that weight.", "The empty d shell of Cs isn't projected on, so the other atoms' shares take in part of that weight.", "These states are calculated without spin–orbit coupling, which would split At 6p and Cs 5p.", "The remaining notes are on the crystal's structure and ground state.", "Nearly all the compounds of At from which the hull is built are copies of like elements' compounds, so a missing competing phase is likelier than usual.", "Spin–orbit coupling, left out unless a result names it, is strong in At. In our r²SCAN tests it raised four astatides' formation energies by 0.2 eV per At atom, lowered KAtF₄'s by as much, and narrowed the astatides' gaps by up to 0.9 eV.", "The gap of a halide in r²SCAN is typically 25 to 35% too narrow, by our tests.", "With spin–orbit coupling a gap in r²SCAN is usually too narrow, so it needn't be nearer the real one than the gap without."], "values": {"filled_shells": {"Cs 5p": {"electrons_per_atom": 6.0, "centre_eV": -6.91, "lower_mark_eV": -7.0, "upper_mark_eV": -5.9}, "At 6p": {"electrons_per_atom": 4.4, "centre_eV": -1.11, "lower_mark_eV": -4.7, "upper_mark_eV": -0.1}, "F 2p": {"electrons_per_atom": 5.6, "centre_eV": -3.63, "lower_mark_eV": -5.4, "upper_mark_eV": -2.7}}, "shares_within_0.3_eV_of_the_valence_band_top_percent": {"At 6p": 87, "F 2p": 13}, "shares_within_0.3_eV_of_the_conduction_band_bottom_percent": {"At 6p": 53, "F 2p": 16, "the rest": 31}, "shares_of_the_highest_filled_state_percent": {"At 6p": 87, "F 2p": 13}, "shares_of_the_lowest_empty_state_percent": {"At 6p": 49, "F 2p": 15, "the rest": 36}}, "structure": {"cell": {"a": 4.901, "c": 19.593}, "sites": [["Cs", "3a", 0, 0, 0], ["At", "3b", 0, 0, 0.5], ["F", "6c", 0, 0, 0.3882]], "relaxed_in": "r²SCAN", "starting_structure": "a guess, made by putting other elements into another crystal's structure, with its cell estimated from like compounds, by learned potentials and a fit to DFT's volumes"}, "ground_state": {"method": "r²SCAN", "program": "our DFT code", "energy_above_hull_meV_per_atom": 4, "magnetic_order": "none"}, "notes_on_the_results": {"notes": ["The highest energy at which Cs 5p holds most of the states is −6.72 eV, and the next band begins 1.10 eV above that."]}, "run_times": {"this_property": ["Our DFT code, r²SCAN single point with density of states (4 atoms, 6×6×6 k-mesh, 14×14×14 k-mesh for the density of states): 50 s on 4 vCPUs (Intel Xeon)."]}}